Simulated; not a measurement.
{"material": "Pbcn Mo₂C(010) on P6₃mc GaN(10-10)", "family": "metals on semiconductors and insulators", "design": {"substrate": "GaN", "film": "Mo2C", "fit": 1}, "method": "One abrupt interface between two stoichiometric slabs in vacuum, at 0 K, with the film strained to the substrate. Indices are on the axes of each space group's standard setting. Each crystal was relaxed beforehand in r²SCAN+rVV10 in VASP. The learned potential PET-MAD ranked its faces and endings, and with D3 chose the arrangement, and but for magnetic metals and some other magnets set the film's thinning and inner displacements and each slab's far face, which DFT holds as they are. r²SCAN+rVV10 in our DFT code (PAW, 480 eV, dipole correction) relaxed up to 6 Å on each side of the interface, and the same atoms of each slab alone, for up to three pairs of endings. The values are those of the pair with the highest work of separation less the cost of its two cuts, which is the potential's less what the bare slabs gain in DFT. Band edges are those of the unstrained bulk crystals in HSE06, plus any spin–orbit shift from r²SCAN in VASP, lined up by the atoms' potentials in each slab's middle, and followed to the interface along any field there.", "check_against_measurements": {"summary": "The barriers were compared with published measurements on 249 pairs, whatever face was measured and with a pair's two barriers related by its measured gap, and were 0.45 eV off for electrons and 0.53 for holes (root mean square), with the largest misses on wide gaps. Their differences between two substrates under one metal beat predicting none, though for electrons only narrowly without the gaps of over 5 eV, but those between two metals on one substrate didn't: they were 0.44 eV off against 0.38, though 70% of those measured at 0.2 eV or more had the right sign. The works were compared with those of 62 pairs, mostly from liquid drops on ceramics or glass and then raised by 28% (the median by which the solid metals' calculated surface energies exceed their liquids' measured surface tensions), and were 0.76 J/m² too high on average, most of all on nitrides, SiC and diamond, and their differences were worse than predicting none (1.04 against 0.54 J/m²). The dipole is unchecked. Where two metals' barriers were calculated to differ by 0.65 eV or more, the measured difference was typically a third of that, so a ranking of metals is the calculation's, and may not hold in real contacts. The 25 electron barriers that were calculated at 0.6 eV or less, with 1.5 eV or more for holes, were 0.5 eV too low on average. About a fifth of the library was added after this comparison: most of its magnets, ordered alloys and semimetals, every crystal of over 24 atoms, and those with Pr, Nd or a noble gas. Eleven electron barriers with those metals, seven of them Cr's, were then 0.77 eV off, or 0.43 without Cr on BN, which was 2.2 eV too low. Three more were stopped unfinished.", "properties": {"electron barrier": {"bar": "missed, with an error in a change of substrate of 0.63 eV, against a bar of 0.40 and 1.31 for predicting no change", "least_change_taken_as_resolved": "0.65 eV"}, "hole barrier": {"bar": "missed, with an error in a change of substrate of 0.80 eV, against a bar of 0.40 and 1.71 for predicting no change", "least_change_taken_as_resolved": "0.8 eV"}}, "failed": {"a barrier's change between two metals on one substrate": "an error of 0.44 eV, against a bar of 0.40 and 0.38 for predicting no change", "work of separation": "an error in a change of 1.04 J/m², against a bar of 0.45 and 0.54 for predicting no change"}}, "known_limit": "Against measurements of liquid metals on crystals with a gap, this method's works of separation did worse than predicting no change. They are those of ideal, clean faces, and can be many times the measured ones, above all on diamond, SiC and nitrides.", "warnings": ["Nothing tests how far the two crystals would react in time, or whether this interface could be grown. Other faces, endings or oxygen contents can give very different values."], "substrate": {"formula": "GaN", "space_group": "P6_3mc", "lattice_lengths_A": [3.182, 3.182, 5.183], "face": "(10-10)", "cells_in_the_ending": 1, "outer_planes_before_relaxing": "GaN, GaN at 0.9 Å, GaN at 2.8 Å", "on_the_relaxed_bare_face": "each element's outermost atom lies at a depth of 0.0 Å for N and 0.2 Å for Ga", "hse06_gap_eV": 3.2, "r2scan_rvv10_gap_without_spin_orbit_coupling_eV": 2.32, "spin_orbit_coupling_included": true, "bare_ionisation_energy_eV": 6.54, "bare_electron_affinity_eV": 3.34}, "film": {"formula": "Mo2C", "space_group": "Pbcn", "lattice_lengths_A": [4.721, 6.046, 5.207], "face": "(010)", "cells_in_the_ending": 1, "outer_planes_before_relaxing": "Mo₂C, Mo₂C at 1.5 Å", "on_the_relaxed_bare_face": "each element's outermost atom lies at a depth of 0.0 Å for C and 0.2 Å for Mo", "note": "The lattice lengths are the unstrained crystal's, and the bare levels the strained film's.", "bare_work_function_eV": 4.38}, "fit": "2 cells of Mo₂C(010) on 3 of GaN(10-10), with [001] along [0001], in 49.5 Å² and 132 atoms; the film is strained by +1.1% and −0.5% in the plane and −0.3% along its normal", "values": {"electron_barrier_eV": 0.7, "hole_barrier_eV": 2.5, "work_of_separation_J_per_m2": 3.08, "shortest_distance_across_A": 2.0, "interface_dipole_eV": 0.35}, "standard_errors": {"work_of_separation_J_per_m2": 0.11, "electron_barrier_eV": 0.04, "hole_barrier_eV": 0.04, "interface_dipole_eV": 0.15, "shortest_distance_across_A": 0.01}, "definitions": {"electron_barrier_eV": "The substrate's conduction edge less the Fermi level.", "hole_barrier_eV": "The Fermi level less the substrate's valence edge.", "work_of_separation_J_per_m2": "The energy to part the interface into two relaxed slabs, with the film still strained.", "shortest_distance_across_A": "The shortest distance between an atom of the substrate and one of the film.", "interface_dipole_eV": "How far joining raises the film's levels against the substrate's, from where a common vacuum level puts them.", "standard_errors": "Rough allowances for tied endings, a field in a slab, charge in r²SCAN's bands or a semimetal's gap on the k-mesh. They aren't statistical, and leave out the method's own error."}, "search": ["the learned potential PET-MAD, with D3's dispersion, relaxed 32 placings of 2 pairs of endings, and has a work of separation of 3.16 J/m² for this one", "GaN ends, before relaxing and in one cell of its face, in GaN, GaN at 0.9 Å, GaN at 2.8 Å", "Mo₂C ends, before relaxing and in one cell of its face, in Mo₂C, Mo₂C at 1.5 Å"], "other_endings": ["in the same DFT with Mo₂C ending in another arrangement of the same planes, which ranks 0.22 J/m² behind: electron barrier 0.78 eV, hole barrier 2.42 eV, dipole +0.05 eV and work of separation 2.85 J/m², with a bare work function of 4.17 eV for Mo₂C and C–Ga nearest across (its joined cell's furthest atom, of N, moved 0.22 Å)", "another pair of endings ties with the first, in this ranking or in the potential's alone, so its values could have come first"], "bonding": "shortest distance across 2.00 Å (C–Ga, the film's atom first); contacts within 1.17 times their covalent radii and 0.7 Å of both atoms' shortest: C–Ga 4.0 per nm² at 2.00–2.11 Å, Mo–N 10.1 per nm² at 2.09–2.47 Å, Mo–Ga 8.1 per nm² at 2.67–2.99 Å", "structure": {"cell_A": [[0.0, 5.183, 0.0], [-9.547, 0.0, 0.0], [0.0, 0.0, 43.2]], "symbols": "Ga N Ga N Ga N Ga N Ga N Ga N Ga N Ga N Ga N Ga N Ga N Ga N Ga N Ga N Ga N Ga N Ga N Ga N Ga N Ga N Ga N Ga N Ga N Ga N Ga N Ga N Ga N Ga N Ga N Ga N Ga N Ga N Ga N Ga N Ga N Ga N Ga N Ga N Ga N Ga N Ga N Ga N Mo Mo C C Mo Mo Mo Mo C C Mo Mo Mo Mo C C Mo Mo Mo Mo C C Mo Mo Mo Mo C C Mo Mo Mo Mo C C Mo Mo Mo Mo C C Mo Mo Mo Mo C C Mo Mo", "substrate_atoms": 84, "positions_from_the_learned_potential_A": [[-3.18, 5.01, 6.95], [-3.18, 3.22, 6.69], [-4.77, 2.61, 7.49], [-4.77, 0.66, 7.57], [-4.77, 5.16, 9.47], [-4.77, 3.22, 9.41], [-6.36, 2.61, 10.32], [-6.37, 0.65, 10.33], [-3.18, 5.18, 12.17], [-3.18, 3.23, 12.17], [-4.77, 2.59, 13.09], [-4.77, 0.64, 13.09], [-4.77, 5.18, 14.93], [-4.77, 3.23, 14.93], [-6.36, 2.59, 15.85], [-6.36, 0.64, 15.85], [-3.18, 5.18, 17.68], [-3.18, 3.23, 17.68], [-4.77, 2.59, 18.6], [-4.77, 0.64, 18.6], [-4.78, 5.18, 20.42], [-4.79, 3.24, 20.42], [-6.35, 2.57, 21.33], [-6.36, 0.62, 21.39], [-3.22, 0.04, 23.17], [-3.24, 3.27, 23.11], [-4.75, 2.64, 24.22], [-4.8, 0.59, 24.3], [-0.0, 5.01, 6.95], [-9.55, 3.22, 6.69], [-1.59, 2.61, 7.49], [-1.59, 0.66, 7.57], [-1.59, 5.16, 9.47], [-1.59, 3.22, 9.41], [-3.18, 2.61, 10.32], [-3.18, 0.65, 10.33], [-0.0, 5.18, 12.17], [-0.0, 3.23, 12.17], [-1.59, 2.59, 13.09], [-1.59, 0.64, 13.09], [-1.59, 5.18, 14.93], [-1.59, 3.23, 14.93], [-3.18, 2.59, 15.85], [-3.18, 0.64, 15.85], [-0.0, 5.18, 17.68], [-0.0, 3.23, 17.68], [-1.59, 2.59, 18.6], [-1.59, 0.64, 18.6], [-1.59, 0.01, 20.44], [-1.59, 3.24, 20.45], [-3.2, 2.6, 21.3], [-3.2, 0.66, 21.35], [-9.52, 0.03, 23.19], [-0.0, 3.26, 23.24], [-1.67, 2.69, 24.03], [-1.59, 0.72, 24.0], [-6.37, 5.01, 6.95], [-6.36, 3.22, 6.69], [-7.95, 2.61, 7.49], [-7.96, 0.66, 7.57], [-7.96, 5.16, 9.47], [-7.96, 3.22, 9.41], [-9.55, 2.61, 10.32], [-0.0, 0.65, 10.33], [-6.36, 5.18, 12.17], [-6.36, 3.23, 12.17], [-7.96, 2.59, 13.09], [-7.96, 0.64, 13.09], [-7.96, 5.18, 14.93], [-7.96, 3.23, 14.93], [-9.55, 2.59, 15.85], [-9.55, 0.64, 15.85], [-6.36, 5.18, 17.68], [-6.36, 3.23, 17.68], [-7.96, 2.59, 18.6], [-7.96, 0.64, 18.6], [-7.94, 5.18, 20.43], [-7.95, 3.23, 20.45], [-9.55, 2.6, 21.34], [-9.53, 0.65, 21.37], [-6.33, 5.12, 23.2], [-6.34, 3.18, 23.16], [-7.93, 2.57, 24.06], [-7.9, 0.57, 24.23], [-6.51, 3.7, 36.3], [-8.47, 1.95, 36.3], [-7.49, 0.23, 36.51], [-5.1, 2.83, 35.01], [-6.32, 1.12, 34.93], [-8.65, 4.52, 34.92], [-8.67, 1.94, 33.49], [-6.31, 3.71, 33.49], [-5.1, 0.23, 33.46], [-7.49, 2.83, 31.95], [-8.7, 4.53, 31.95], [-6.27, 1.12, 31.95], [-6.27, 3.72, 30.46], [-8.69, 1.93, 30.48], [-7.47, 0.24, 30.47], [-5.11, 2.83, 28.97], [-6.34, 1.13, 28.89], [-8.66, 4.55, 28.93], [-8.65, 1.94, 27.57], [-6.33, 3.69, 27.49], [-5.09, 0.24, 27.43], [-7.54, 2.82, 26.02], [-8.46, 4.64, 26.05], [-6.38, 1.07, 26.01], [-1.74, 3.7, 36.3], [-3.69, 1.95, 36.3], [-2.72, 0.23, 36.51], [-0.33, 2.83, 35.01], [-1.55, 1.12, 34.93], [-3.87, 4.52, 34.92], [-3.89, 1.94, 33.49], [-1.54, 3.71, 33.49], [-0.33, 0.23, 33.46], [-2.71, 2.83, 31.95], [-3.93, 4.53, 31.95], [-1.5, 1.12, 31.95], [-1.5, 3.71, 30.48], [-3.92, 1.94, 30.46], [-2.73, 0.23, 30.48], [-0.33, 2.83, 29.0], [-1.53, 1.1, 28.98], [-3.86, 4.52, 28.91], [-3.86, 1.96, 27.53], [-1.55, 3.68, 27.53], [-0.34, 0.22, 27.4], [-2.65, 2.81, 25.94], [-3.85, 4.51, 26.03], [-1.72, 0.98, 26.04]], "relaxed_positions_A": [[-3.18, 5.01, 6.95], [-3.18, 3.22, 6.69], [-4.77, 2.61, 7.49], [-4.77, 0.66, 7.57], [-4.77, 5.16, 9.47], [-4.77, 3.22, 9.41], [-6.36, 2.61, 10.32], [-6.37, 0.65, 10.33], [-3.18, 5.18, 12.17], [-3.18, 3.23, 12.17], [-4.77, 2.59, 13.09], [-4.77, 0.64, 13.09], [-4.77, 5.18, 14.93], [-4.77, 3.23, 14.93], [-6.36, 2.59, 15.85], [-6.36, 0.64, 15.85], [-3.18, 5.18, 17.68], [-3.18, 3.23, 17.68], [-4.77, 2.59, 18.6], [-4.77, 0.64, 18.6], [-4.78, 5.18, 20.43], [-4.79, 3.23, 20.41], [-6.36, 2.57, 21.34], [-6.36, 0.62, 21.37], [-3.22, 0.05, 23.2], [-3.25, 3.28, 23.1], [-4.77, 2.68, 24.26], [-4.82, 0.58, 24.3], [-0.0, 5.01, 6.95], [-9.55, 3.22, 6.69], [-1.59, 2.61, 7.49], [-1.59, 0.66, 7.57], [-1.59, 5.16, 9.47], [-1.59, 3.22, 9.41], [-3.18, 2.61, 10.32], [-3.18, 0.65, 10.33], [0.0, 5.18, 12.17], [0.0, 3.23, 12.17], [-1.59, 2.59, 13.09], [-1.59, 0.64, 13.09], [-1.59, 5.18, 14.93], [-1.59, 3.23, 14.93], [-3.18, 2.59, 15.85], [-3.18, 0.64, 15.85], [0.0, 5.18, 17.68], [0.0, 3.23, 17.68], [-1.59, 2.59, 18.6], [-1.59, 0.64, 18.6], [-1.59, 0.01, 20.45], [-1.59, 3.24, 20.43], [-3.21, 2.6, 21.31], [-3.21, 0.66, 21.36], [-9.52, 0.02, 23.23], [-0.02, 3.25, 23.22], [-1.69, 2.7, 24.03], [-1.58, 0.71, 24.04], [-6.37, 5.01, 6.95], [-6.36, 3.22, 6.69], [-7.95, 2.61, 7.49], [-7.96, 0.66, 7.57], [-7.96, 5.16, 9.47], [-7.96, 3.22, 9.41], [-9.55, 2.61, 10.32], [-0.0, 0.65, 10.33], [-6.36, 5.18, 12.17], [-6.36, 3.23, 12.17], [-7.96, 2.59, 13.09], [-7.96, 0.64, 13.09], [-7.96, 5.18, 14.93], [-7.96, 3.23, 14.93], [-9.55, 2.59, 15.85], [-9.55, 0.64, 15.85], [-6.36, 5.18, 17.68], [-6.36, 3.23, 17.68], [-7.96, 2.59, 18.6], [-7.96, 0.64, 18.6], [-7.95, 5.18, 20.44], [-7.96, 3.23, 20.44], [-9.55, 2.6, 21.36], [-9.53, 0.64, 21.38], [-6.34, 5.11, 23.2], [-6.36, 3.19, 23.14], [-7.94, 2.55, 24.07], [-7.9, 0.57, 24.22], [-6.47, 3.71, 36.36], [-8.42, 1.96, 36.36], [-7.44, 0.24, 36.57], [-5.05, 2.83, 35.06], [-6.27, 1.13, 34.98], [-8.6, 4.53, 34.98], [-8.62, 1.95, 33.54], [-6.26, 3.72, 33.54], [-5.05, 0.24, 33.51], [-7.44, 2.84, 32.01], [-8.65, 4.54, 32.0], [-6.22, 1.13, 32.01], [-6.23, 3.73, 30.52], [-8.63, 1.96, 30.52], [-7.43, 0.25, 30.53], [-5.06, 2.84, 29.01], [-6.28, 1.14, 28.94], [-8.61, 4.56, 28.99], [-8.62, 1.98, 27.59], [-6.28, 3.73, 27.52], [-5.05, 0.26, 27.45], [-7.48, 2.83, 26.0], [-8.38, 4.64, 26.12], [-6.29, 1.12, 26.0], [-1.69, 3.71, 36.36], [-3.64, 1.96, 36.36], [-2.67, 0.24, 36.57], [-0.28, 2.83, 35.06], [-1.5, 1.13, 34.98], [-3.82, 4.53, 34.98], [-3.84, 1.95, 33.54], [-1.49, 3.72, 33.54], [-0.28, 0.24, 33.51], [-2.66, 2.84, 32.01], [-3.88, 4.54, 32.0], [-1.45, 1.13, 32.01], [-1.47, 3.71, 30.52], [-3.87, 1.95, 30.51], [-2.67, 0.24, 30.53], [-0.28, 2.84, 29.06], [-1.48, 1.11, 29.01], [-3.83, 4.54, 28.96], [-3.8, 1.96, 27.54], [-1.5, 3.7, 27.59], [-0.28, 0.23, 27.4], [-2.58, 2.86, 25.94], [-3.84, 4.5, 26.04], [-1.69, 1.01, 26.1]], "largest_force_eV_per_A": 0.04}, "run_times": ["structure search with the learned potential PET-MAD and D3 (132 atoms): 224 s on 16 vCPUs (AMD EPYC).", "r²SCAN+rVV10 potentials and edges of a bulk crystal in our DFT code (4 atoms): 6 s on 16 vCPUs (Intel Xeon).", "HSE06 band edges of a bulk crystal in our DFT code (4 atoms): 9 s on 16 vCPUs (Intel Xeon).", "r²SCAN+rVV10 relaxation of a slab in our DFT code, 5 runs (48 to 132 atoms): 51 to 455 s each on 16 vCPUs (AMD EPYC).", "r²SCAN+rVV10 single point of a slab in our DFT code, 5 runs (48 to 132 atoms): 31 to 330 s each on 16 vCPUs (AMD EPYC, Intel Xeon)."]}